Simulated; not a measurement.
{"series": "Adsorption of the methylchlorosilanes on 4H-SiC(0001), with one OH on each top Si atom", "what_changes": "the number of Cl", "about": "These values are gathered from the members' own records, and the series may have further members that aren't given here. A pair of members is compared in the methods that have both. The methods disagree on it if two put it in opposite orders, each by more than any stated margin, and it's otherwise too close to tell if one is within that margin. Signs are counted likewise. A percentage is null where the mean size is within the margin. Agreement between methods doesn't show that they're right.", "quantities": [{"quantity": "adsorption energy, in eV", "methods_and_checks": ["Plane-wave PAW DFT, with one adsorbate in a periodic slab's cell. A learned potential proposed the poses, r²SCAN+rVV10 relaxed the best, and the other functionals took its lowest structure, which they relaxed again on metals and left as it was elsewhere, so another form may be lower in them. Each value is for the lowest structure found in which the adsorbate stays whole, counted from the clean slab and the free adsorbate, and is negative for binding. A member that reacted in every start, or in effect in its lowest structure, is missing. Reactions weren't searched for and no barrier was calculated, so a member with no remark on a lower product may be only metastable too. Members can also differ in their cell, as each one's coverage shows, and unlike surfaces in their slab's thickness and in how fully they're ended."], "members": [{"member": "SiMe4", "note": "1.0 per nm²; no bond to the surface; its class is unchecked against measurements", "r²SCAN+rVV10": -0.35, "rev-vdW-DF2": -0.31, "RPBE-D3": -0.37, "HSE06-D3": -0.4, "ωB97M-V": -0.39}, {"member": "SiMe3Cl", "note": "1.0 per nm²; no bond to the surface; its class is unchecked against measurements", "r²SCAN+rVV10": -0.4, "rev-vdW-DF2": -0.35, "RPBE-D3": -0.39, "HSE06-D3": -0.44, "ωB97M-V": -0.44}, {"member": "SiCl4", "note": "1.0 per nm²; no bond to the surface; its class is unchecked against measurements", "r²SCAN+rVV10": -0.38, "rev-vdW-DF2": -0.32, "RPBE-D3": -0.35, "HSE06-D3": -0.44, "ωB97M-V": -0.42}], "agreement": {"margin": 0.05, "all methods": {"on_each_member's_sign": {"agree": 3, "disagree": 0}, "on_each_pair's_order": {"agree": 0, "disagree": 0, "too_close_to_tell": 3}}, "rev-vdW-DF2 against r²SCAN+rVV10": {"on_each_member's_sign": {"agree": 3, "disagree": 0}, "on_each_pair's_order": {"agree": 0, "disagree": 0, "too_close_to_tell": 3}, "mean_difference": 0.05, "mean_absolute_difference_as_percent_of_the_mean_size": 13.3, "mean_absolute_difference_in_changes_between_members_as_percent_of_their_mean_size": null}, "RPBE-D3 against r²SCAN+rVV10": {"on_each_member's_sign": {"agree": 3, "disagree": 0}, "on_each_pair's_order": {"agree": 0, "disagree": 0, "too_close_to_tell": 3}, "mean_difference": 0.00667, "mean_absolute_difference_as_percent_of_the_mean_size": 5.3, "mean_absolute_difference_in_changes_between_members_as_percent_of_their_mean_size": null}, "HSE06-D3 against r²SCAN+rVV10": {"on_each_member's_sign": {"agree": 3, "disagree": 0}, "on_each_pair's_order": {"agree": 0, "disagree": 0, "too_close_to_tell": 3}, "mean_difference": -0.05, "mean_absolute_difference_as_percent_of_the_mean_size": 13.3, "mean_absolute_difference_in_changes_between_members_as_percent_of_their_mean_size": null}, "ωB97M-V against r²SCAN+rVV10": {"on_each_member's_sign": {"agree": 3, "disagree": 0}, "on_each_pair's_order": {"agree": 0, "disagree": 0, "too_close_to_tell": 3}, "mean_difference": -0.04, "mean_absolute_difference_as_percent_of_the_mean_size": 10.6, "mean_absolute_difference_in_changes_between_members_as_percent_of_their_mean_size": null}}}]}